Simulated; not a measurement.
{"title": "Ordered monolayers of R–PO(OH)₂ (R = pentafluorophenyl) on bare Cu₂O(111)", "method": "Plane-wave PAW DFT in VASP 6.6.1, at 0 K with no vibrations. rev-vdW-DF2 relaxed the structures, and r²SCAN+rVV10, optB88-vdW and BEEF-vdW are single points on those. The three vdW-DFs use VASP's recommended PAW datasets at 500 eV, and r²SCAN+rVV10 harder ones at 600 eV. The single points have real-space projectors, a dipole correction and on a metal a finer mesh of k-points than the relaxations. Smearing is Gaussian, of 0.15 eV on a metal and otherwise 0.03, and energies are extrapolated to none. At each density, rigid molecules with extended chains were packed from random starts, the learned potential PET-MAD-S with D3 relaxed and varied the best of those, and DFT relaxed the lowest few. The free molecule is the lowest of up to four conformers, with its chain extended. A second search on the potential began from the lowest arrangements of the heads and their protons that it had found with ethyl tails.", "known_errors": "This kind of calculation missed our marks against measured monolayers, each of which was compared at its measured density, or else at the one with the lowest energy per molecule. For 33 layers the change of work function was off by 0.5 to 0.6 eV (69 to 87%, by the functional), mostly too negative, which is about as poor as guessing one value. Only 8 of those were measured from a clean face, and there rev-vdW-DF2 was off by 0.4 eV (56%). The tilts of 22 were off by 23° (109%), mostly too large. The thicknesses of 13 were off by 18%, and the densities of 18 by 19%, both mostly too small. The energies are unchecked. A second, harder search of 55 random layers found a packing over 0.1 eV lower for 3 of them, by up to 0.3 eV (16%). It moved their changes of work function, which depend strongly on the packing, by about 0.14 eV (12%) on average, and by up to 1.6 eV. Finer k-points moved 16 layers' energies by at most 0.02 eV (0.3% on average). The layer is a perfect crystal with at most three molecules in its cell, on a flat face. So small a cell can space the heads unevenly, which overstates a layer's crowding. A real layer has disordered chains, domains and pinholes, and may rebuild the face, as thiolates do on Cu, Ag and Au by binding adatoms. The search started from the stated form of the head, with acidic protons free to move, so another form may be lower. No barrier to forming the layer, or to its falling apart, was calculated. The energies leave out the entropy that a gas loses on binding, and any solvent, so they don't by themselves say which density forms. ", "face": {"name": "bare Cu₂O(111)", "made": "The slab was cut from the bulk crystal, with 4 trilayers, of which the lowest 2 are held. Its back is bare and relaxed. It keeps the lattice constants of r²SCAN+rVV10, and was relaxed again in each layer's own cell.", "reference": "In some cells the clean face takes another form, which in rev-vdW-DF2 lowers its energy by 0.13 eV per nm², and changes its work function by -0.13 eV. The energies and changes of work function all count from that form, whose gain per area and vacuum level are from runs in one such cell.", "caveat": "This is the stoichiometric face, whose singly bonded Cu have sunk sideways, 1.6 Å from their sites, and move easily. A face without them may be more stable, and wasn't tried."}, "molecule": {"formula": "C₆H₂F₅O₃P", "smiles": "OP(=O)(O)c1c(F)c(F)c(F)c(F)c1F", "R": "pentafluorophenyl"}, "equation": "R–PO(OH)₂ → RPO₃H* + H*", "notation": "* marks what is on the face, and a negative energy is downhill from the clean face and the gas. The H* is on one of the face's anions. A tilt is from the face's normal, and the thickness runs from the clean face's highest atom to each molecule's highest, both other than H, and is averaged over the cell's molecules. The change of work function is that of the vacuum level over the face, against that under the slab. It leaves out band bending.", "layers": [{"molecules_per_nm²": 3.23, "area_per_molecule_Å²": 31.0, "molecules_in_the_cell": 2, "k_points": "2×3", "energy_of_the_equation_per_molecule_eV": {"rev-vdW-DF2": -2.68, "r²SCAN+rVV10": -2.95, "optB88-vdW": -3.0, "BEEF-vdW": -2.42}, "energy_per_area_in_rev-vdW-DF2_eV_per_nm²": -8.6, "change_of_work_function_eV": {"rev-vdW-DF2": 0.56, "r²SCAN+rVV10": 0.56, "optB88-vdW": 0.58, "BEEF-vdW": 0.73}, "tilt_of_each_tail_degrees": [37, 37], "thickness_Å": 7.1, "each_molecule's_bonds_to_the_face_Å": ["O–Cu 1.85", "O–Cu 1.85"], "packings_relaxed_with_the_potential": 429, "DFT's_other_packings_above_it_eV_per_molecule": [0.07, 0.11], "notes_on_the_results": {"doubts": ["One of the face's Cu has moved by 1.1 Å under the layer, and the values include that change of the face."]}}, {"molecules_per_nm²": 2.15, "area_per_molecule_Å²": 46.5, "molecules_in_the_cell": 2, "k_points": "2×2", "energy_of_the_equation_per_molecule_eV": {"rev-vdW-DF2": -2.54, "r²SCAN+rVV10": -2.84, "optB88-vdW": -2.73, "BEEF-vdW": -2.13}, "energy_per_area_in_rev-vdW-DF2_eV_per_nm²": -5.5, "change_of_work_function_eV": {"rev-vdW-DF2": 0.62, "r²SCAN+rVV10": 0.62, "optB88-vdW": 0.63, "BEEF-vdW": 0.76}, "tilt_of_each_tail_degrees": [37, 13], "thickness_Å": 7.3, "each_molecule's_bonds_to_the_face_Å": ["O–Cu 1.85", "O–Cu 1.86, O–Cu 2.02, O–Cu 2.04"], "packings_relaxed_with_the_potential": 479, "DFT's_other_packings_above_it_eV_per_molecule": [0.11], "doubts": ["Some of these results are doubtful; see the notes after them."], "notes_on_the_results": {"doubts": ["A proton has passed between the cell's heads, which hold 0 and 2 acidic H, so the equation gives only their average form.", "Protons have made water of 1 of the face's own O in each cell, which stays in the layer.", "One of the face's O has moved by 4.0 Å under the layer, and the values include that change of the face."]}}], "between_the_densities": {"molecules_per_nm²_with_the_lowest_energy_per_molecule": {"rev-vdW-DF2": 3.23, "r²SCAN+rVV10": 3.23, "optB88-vdW": 3.23, "BEEF-vdW": 3.23}, "one_density_is_within_0.05_eV_of_the_lowest_in_every_method": true, "energy_of_each_added_molecule_eV": {"from 2.15 to 3.23 per nm²": {"rev-vdW-DF2": -3.0, "r²SCAN+rVV10": -3.1, "optB88-vdW": -3.6, "BEEF-vdW": -3.0}}, "note": "An added molecule's energy is a small difference between two layers, which magnifies their errors several times."}, "structure_of_one_layer": {"molecules_per_nm²": 3.23, "cell_Å": [[0.0, 10.362, 0.0], [-5.982, 0.0, 0.0], [0.0, 0.0, 36.0]], "atoms_Å": ["O -5.47 6.92 1.00 held", "Cu -2.01 4.68 2.22 held", "Cu -0.87 7.84 1.72 held", "Cu -4.03 7.78 1.63 held", "Cu -5.60 5.26 1.69 held", "O -2.49 8.65 2.11 held", "O -3.14 5.58 3.47 held", "Cu -2.94 8.86 3.91 held", "Cu -4.65 6.40 4.16 held", "Cu -1.66 6.41 4.21 held", "Cu -0.22 9.05 4.25 held", "O -0.15 7.29 4.84 held", "O -3.22 9.01 5.79", "Cu -0.23 7.28 6.67", "Cu -4.70 9.86 6.55", "Cu -1.74 9.87 6.55", "Cu -3.23 7.30 6.56", "O -3.22 5.56 7.25", "O -0.27 7.29 8.51", "Cu -3.26 5.60 9.11", "Cu -1.76 8.16 9.12", "Cu -4.67 8.17 8.89", "Cu -0.25 5.52 9.00", "O -3.25 9.01 9.80", "O -2.48 1.74 1.00 held", "Cu -5.00 9.86 2.22 held", "Cu -3.86 2.66 1.72 held", "Cu -1.04 2.60 1.63 held", "Cu -2.60 0.08 1.69 held", "O -5.48 3.47 2.11 held", "O -0.15 0.39 3.47 held", "Cu -5.93 3.68 3.91 held", "Cu -1.66 1.22 4.16 held", "Cu -4.65 1.23 4.21 held", "Cu -3.21 3.87 4.25 held", "O -3.14 2.11 4.84 held", "O -0.24 3.83 5.78", "Cu -3.16 2.10 6.67", "Cu -1.71 4.70 6.54", "Cu -4.73 4.68 6.55", "Cu -0.22 2.12 6.56", "O -0.23 0.37 7.25", "O -3.21 2.10 8.51", "Cu -0.21 10.77 9.11", "Cu -4.79 2.99 8.88", "Cu -1.72 2.97 9.12", "Cu -3.23 10.70 9.01", "O -0.23 3.83 9.80", "O -3.20 5.72 10.96", "P -4.22 5.34 12.03", "O -4.88 3.98 11.93", "O -5.38 6.43 12.09", "C -3.29 5.45 13.58", "C -2.10 4.72 13.68", "F -1.75 3.87 12.67", "C -1.26 4.81 14.77", "F -0.10 4.12 14.82", "C -1.61 5.63 15.84", "F -0.81 5.73 16.91", "C -2.81 6.34 15.81", "F -3.17 7.11 16.85", "C -3.64 6.24 14.68", "F -4.80 6.93 14.71", "H -5.11 7.39 12.08", "O -4.59 9.15 11.94", "P -5.24 10.52 12.04", "O -6.27 10.88 10.96", "O -4.09 11.61 12.09", "C -6.18 10.63 13.59", "C -7.37 9.91 13.69", "F -7.72 9.05 12.70", "C -8.22 10.03 14.78", "F -9.38 9.34 14.84", "C -7.86 10.87 15.84", "F -8.68 11.00 16.89", "C -6.66 11.56 15.79", "F -6.30 12.35 16.83", "C -5.83 11.43 14.68", "F -4.66 12.12 14.70", "H -4.36 12.57 12.08", "H -3.59 9.04 10.79", "H -5.86 3.86 10.78"]}, "run_times": ["rev-vdW-DF2 relaxation of a molecule in VASP, with the learned potential PET-MAD-S choosing the steps, 3 runs (17 atoms): 539 to 805 s each on 32 vCPUs (AMD EPYC).", "single points of a molecule in VASP, in rev-vdW-DF2, optB88-vdW, BEEF-vdW (17 atoms): 425 s on 32 vCPUs (AMD EPYC).", "single points of a molecule in VASP, in r²SCAN+rVV10 (17 atoms): 292 s on 32 vCPUs (AMD EPYC).", "search over packings with the learned potential PET-MAD-S and D3, 22 runs (74 to 106 atoms): 643 to 1,995 s each on 32 vCPUs (AMD EPYC, Intel Xeon).", "rev-vdW-DF2 relaxation in VASP, with the learned potential PET-MAD-S choosing the steps, 7 runs (72 to 106 atoms): 1,131 to 10,571 s each on 32 vCPUs (AMD EPYC, Intel Xeon).", "rev-vdW-DF2 relaxation in VASP, with the learned potential PET-MAD-S choosing the steps, 2 runs (48 atoms): 2,943 to 4,913 s each on 16 vCPUs (AMD EPYC).", "single points in VASP, in rev-vdW-DF2, optB88-vdW, BEEF-vdW, 3 runs (72 to 106 atoms): 1,470 to 2,432 s each on 32 vCPUs (AMD EPYC, Intel Xeon).", "single points in VASP, in r²SCAN+rVV10, 4 runs (48 to 106 atoms): 531 to 1,806 s each on 32 vCPUs (AMD EPYC).", "single points in VASP, in rev-vdW-DF2, with spin, 2 runs (82 to 106 atoms): 942 to 1,515 s each on 32 vCPUs (AMD EPYC, Intel Xeon).", "single points in VASP, in rev-vdW-DF2, optB88-vdW, BEEF-vdW (48 atoms): 1,495 s on 16 vCPUs (AMD EPYC)."]}